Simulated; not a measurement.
{"material": "C2/m AlWO₄(20-1) on F-43m BeTe(110)", "family": "junctions of semiconductors and insulators", "design": {"substrate": "BeTe", "film": "AlWO4", "fit": 1}, "method": "One abrupt interface between two stoichiometric slabs in vacuum, at 0 K, with the film strained to the substrate. Indices are on the axes of each space group's standard setting. Each crystal was relaxed beforehand in r²SCAN+rVV10 in VASP. The learned potential PET-MAD ranked its faces and endings, and with D3 chose the arrangement, and but for magnetic metals and some other magnets set the film's thinning and inner displacements and each slab's far face, which DFT holds as they are. r²SCAN+rVV10 in our DFT code (PAW, 480 eV, dipole correction) relaxed up to 6 Å on each side of the interface, and the same atoms of each slab alone, for up to three pairs of endings. The values are those of the pair with the highest work of separation less the cost of its two cuts, which is the potential's less what the bare slabs gain in DFT. Band edges are those of the unstrained bulk crystals in HSE06, plus any spin–orbit shift from r²SCAN in VASP, lined up by the atoms' potentials in each slab's middle, and followed to the interface along any field there.", "check_against_measurements": {"summary": "The valence offsets were compared with published measurements on 103 pairs, whatever face was measured, and the conduction offsets on 40, many of them derived from measured gaps. They were 0.91 and 0.93 eV off (root mean square). Half of the valence offsets were within 0.38 eV, but 19 missed by over 1 eV, and the worst by 3.9 eV. Sorted afterwards, those with a face that is said to be made neutral by a partly filled plane, or with a warning of a field, did no better than predicting no change, and those with a gap of over 6 eV were about 1.2 eV off. The work and the dipole are unchecked. About a fifth of the library was added after this comparison: most of its magnets, ordered alloys and semimetals, every crystal of over 24 atoms, and those with Pr, Nd or a noble gas.", "properties": {"valence offset": {"bar": "missed, with a mean error in a change of 0.92 eV, against a bar of 0.35 and 1.76 for predicting no change", "least_change_taken_as_resolved": "0.95 eV"}, "conduction offset": {"bar": "missed, with a mean error in a change of 0.70 eV, against a bar of 0.35 and 1.42 for predicting no change", "least_change_taken_as_resolved": "0.95 eV"}}}, "known_limit": "Our DFT code often warns that a k-mesh, which is shifted off Γ, lacks the crystal's symmetry. For 107 bulk crystals with that warning, the HSE06 gaps were within 0.1 eV of VASP's. Its effect on the slabs is untested.", "warnings": ["Nothing tests how far the two crystals would react in time, or whether this interface could be grown. Other faces, endings or oxygen contents can give very different values."], "caution": "Some of these results are doubtful; see the notes after them.", "substrate": {"formula": "BeTe", "space_group": "F-43m", "lattice_lengths_A": [5.645, 5.645, 5.645], "face": "(110)", "cells_in_the_ending": 1, "outer_planes_before_relaxing": "BeTe, BeTe at 2.0 Å", "on_the_relaxed_bare_face": "each element's outermost atom lies at a depth of 0.0 Å for Te and 0.6 Å for Be", "hse06_gap_eV": 2.38, "r2scan_rvv10_gap_without_spin_orbit_coupling_eV": 2.3, "spin_orbit_coupling_included": true, "bare_ionisation_energy_eV": 5.42, "bare_electron_affinity_eV": 3.03}, "film": {"formula": "AlWO4", "space_group": "C2/m", "lattice_lengths_A": [9.084, 5.71, 4.547], "face": "(20-1)", "cells_in_the_ending": 1, "outer_planes_before_relaxing": "O₂, Al₂W₂O₄ at 1.5 Å, O₂ at 2.9 Å", "on_the_relaxed_bare_face": "each element's outermost atom lies at a depth of 0.0 Å for O, 1.4 Å for W and 1.6 Å for Al", "note": "The lattice lengths are the unstrained crystal's, and the bare levels the strained film's.", "hse06_gap_eV": 2.33, "r2scan_rvv10_gap_without_spin_orbit_coupling_eV": 1.41, "spin_orbit_coupling_included": true, "bare_ionisation_energy_eV": 7.77, "bare_electron_affinity_eV": 5.44}, "fit": "2 cells of AlWO₄(20-1) on 3 of BeTe(110), with [010] along [001], in 67.6 Å² and 228 atoms; the film is strained by −1.1% and −5.0% in the plane and +1.1% along its normal", "values": {"valence_offset_eV": -1.98, "conduction_offset_eV": -2.04, "work_of_separation_J_per_m2": 0.49, "shortest_distance_across_A": 1.59, "interface_dipole_eV": 0.37, "alignment": "staggered (type II), with the lower conduction edge in AlWO₄ and the higher valence edge in BeTe"}, "standard_errors": {"valence_offset_eV": 0.2, "conduction_offset_eV": 0.2, "interface_dipole_eV": 0.2}, "definitions": {"valence_offset_eV": "The film's valence edge less the substrate's.", "conduction_offset_eV": "The film's conduction edge less the substrate's.", "work_of_separation_J_per_m2": "The energy to part the interface into two relaxed slabs, with the film still strained.", "shortest_distance_across_A": "The shortest distance between an atom of the substrate and one of the film.", "interface_dipole_eV": "How far joining raises the film's levels against the substrate's, from where a common vacuum level puts them.", "standard_errors": "Rough allowances for tied endings, a field in a slab, charge in r²SCAN's bands or a semimetal's gap on the k-mesh. They aren't statistical, and leave out the method's own error."}, "search": ["the learned potential PET-MAD, with D3's dispersion, relaxed 32 placings, and has a work of separation of 0.56 J/m² for this one", "BeTe ends, before relaxing and in one cell of its face, in BeTe, BeTe at 2.0 Å", "AlWO₄ ends, before relaxing and in one cell of its face, in O₂, Al₂W₂O₄ at 1.5 Å, O₂ at 2.9 Å"], "other_endings": [], "bonding": "shortest distance across 1.59 Å (O–Be, the film's atom first); contacts within 1.17 times their covalent radii and 0.7 Å of both atoms' shortest: O–Be 3.0 per nm² at 1.59–1.60 Å", "structure": {"cell_A": [[0.0, 5.645, 0.0], [-11.975, 0.0, 0.0], [0.0, 0.0, 56.0]], "symbols": "Be Te Be Te Be Te Be Te Be Te Be Te Be Te Be Te Be Te Be Te Be Te Be Te Be Te Be Te Be Te Be Te Be Te Be Te Be Te Be Te Be Te Be Te Be Te Be Te Be Te Be Te Be Te Be Te Be Te Be Te O O Al O O W W O O Al O O O O Al O O W W O O Al O O O O Al O O W W O O Al O O O O Al O O W W O O Al O O O O Al O O W W O O Al O O O O Al O O W W O O Al O O O O Al O O W W O O Al O O O O Al O O W W O O Al O O O O Al O O W W O O Al O O O O Al O O W W O O Al O O O O Al O O W W O O Al O O O O Al O O W W O O Al O O O O Al O O W W O O Al O O O O Al O O W W O O Al O O", "substrate_atoms": 60, "positions_from_the_learned_potential_A": [[-5.98, 2.41, 7.16], [-7.98, 1.3, 6.51], [-7.98, 0.01, 8.6], [-5.98, 4.24, 8.68], [-5.99, 2.81, 10.67], [-7.98, 1.4, 10.64], [-7.98, 0.0, 12.64], [-5.99, 4.23, 12.64], [-5.99, 2.82, 14.63], [-7.98, 1.41, 14.63], [-7.98, 0.0, 16.63], [-5.99, 4.23, 16.63], [-5.99, 2.82, 18.63], [-7.98, 1.41, 18.63], [-8.04, 0.04, 20.73], [-6.04, 4.25, 20.54], [-6.08, 2.76, 22.46], [-8.01, 1.37, 22.81], [-7.73, 5.5, 25.07], [-5.87, 4.18, 24.29], [-1.99, 2.41, 7.16], [-3.99, 1.3, 6.51], [-3.99, 0.01, 8.6], [-1.99, 4.24, 8.68], [-1.99, 2.81, 10.67], [-3.99, 1.4, 10.64], [-3.99, 0.0, 12.64], [-2.0, 4.23, 12.64], [-2.0, 2.82, 14.63], [-3.99, 1.41, 14.63], [-3.99, 0.0, 16.63], [-2.0, 4.23, 16.63], [-2.0, 2.82, 18.63], [-3.99, 1.41, 18.63], [-4.0, 5.58, 20.55], [-1.95, 4.25, 20.53], [-1.92, 2.75, 22.44], [-4.0, 1.48, 22.39], [-3.96, 5.32, 23.83], [-2.13, 4.07, 24.34], [-9.97, 2.41, 7.16], [-11.97, 1.3, 6.51], [-11.97, 0.01, 8.6], [-9.98, 4.24, 8.68], [-9.98, 2.81, 10.67], [-11.97, 1.4, 10.64], [0.0, 0.0, 12.64], [-9.98, 4.23, 12.64], [-9.98, 2.82, 14.63], [-11.97, 1.41, 14.63], [-11.97, 0.0, 16.63], [-9.98, 4.23, 16.63], [-9.98, 2.82, 18.63], [0.0, 1.41, 18.63], [-11.92, 0.03, 20.71], [-9.98, 4.2, 20.69], [-9.98, 2.88, 22.85], [-11.95, 1.37, 22.78], [-0.26, 5.48, 24.92], [-9.99, 4.23, 24.91], [-0.98, 3.06, 49.49], [-1.07, 0.24, 49.24], [-4.01, 0.24, 47.77], [-2.94, 4.44, 48.05], [-2.95, 1.69, 48.06], [-1.05, 4.37, 48.08], [-1.06, 1.75, 48.08], [-5.15, 4.48, 48.0], [-5.16, 1.64, 47.99], [-4.08, 3.07, 47.6], [-1.04, 0.24, 46.7], [-1.08, 3.06, 46.59], [-3.98, 0.24, 46.02], [-4.04, 3.06, 45.84], [-6.98, 3.06, 44.78], [-5.87, 1.62, 44.65], [-5.87, 4.51, 44.65], [-4.03, 1.52, 44.52], [-4.03, 4.61, 44.51], [-2.18, 4.5, 44.62], [-2.18, 1.63, 44.62], [-1.07, 3.06, 44.46], [-4.01, 3.06, 43.23], [-4.05, 0.24, 43.05], [-6.98, 3.06, 42.73], [-1.04, 3.07, 42.55], [-3.98, 3.06, 41.35], [-2.87, 1.63, 41.25], [-2.88, 4.51, 41.24], [-1.03, 1.52, 41.24], [-1.03, 4.6, 41.23], [-5.17, 1.68, 41.22], [-5.17, 4.45, 41.22], [-4.06, 0.25, 41.11], [-1.01, 3.06, 39.92], [-1.06, 0.24, 39.74], [-3.98, 3.06, 39.42], [-4.03, 0.24, 39.24], [-6.97, 0.24, 38.04], [-5.86, 4.45, 37.94], [-5.87, 1.69, 37.93], [-4.02, 4.35, 37.92], [-4.02, 1.78, 37.92], [-2.18, 1.68, 37.91], [-2.17, 4.45, 37.91], [-1.07, 0.25, 37.8], [-4.0, 0.24, 36.61], [-4.05, 3.07, 36.43], [-6.97, 0.24, 36.11], [-1.04, 0.24, 35.92], [-3.97, 0.24, 34.73], [-2.86, 4.45, 34.63], [-2.87, 1.69, 34.62], [-1.02, 4.35, 34.61], [-1.02, 1.78, 34.61], [-5.17, 4.5, 34.6], [-5.16, 1.63, 34.6], [-4.06, 3.07, 34.49], [-6.99, 3.06, 33.3], [-1.05, 3.07, 33.12], [-3.97, 0.24, 32.8], [-4.03, 3.07, 32.61], [-6.96, 3.06, 31.42], [-5.85, 1.62, 31.27], [-5.85, 4.5, 31.25], [-4.01, 1.53, 31.31], [-4.01, 4.6, 31.31], [-2.17, 4.5, 31.24], [-2.17, 1.63, 31.25], [-1.06, 3.06, 31.14], [-4.0, 3.06, 29.93], [-4.05, 0.24, 29.79], [-6.9, 3.04, 29.37], [-1.06, 3.05, 29.23], [-3.96, 3.06, 28.14], [-2.88, 1.62, 27.71], [-2.88, 4.5, 27.75], [-0.99, 1.54, 27.88], [-0.99, 4.6, 27.9], [-5.12, 1.67, 27.65], [-5.12, 4.44, 27.69], [-4.05, 0.24, 28.01], [-7.19, 0.22, 26.5], [-0.79, 0.24, 26.35], [-6.96, 0.24, 49.49], [-7.06, 3.06, 49.24], [-10.0, 3.06, 47.77], [-8.93, 1.62, 48.05], [-8.93, 4.51, 48.06], [-7.04, 1.54, 48.08], [-7.04, 4.57, 48.08], [-11.14, 1.66, 48.0], [-11.15, 4.47, 47.99], [-10.07, 0.24, 47.6], [-7.03, 3.06, 46.7], [-7.07, 0.24, 46.59], [-9.97, 3.06, 46.02], [-10.03, 0.24, 45.84], [-0.99, 0.24, 44.78], [-11.86, 4.44, 44.65], [-11.86, 1.68, 44.65], [-10.01, 4.34, 44.52], [-10.01, 1.79, 44.51], [-8.17, 1.67, 44.62], [-8.16, 4.45, 44.62], [-7.06, 0.24, 44.46], [-9.99, 0.24, 43.23], [-10.04, 3.07, 43.05], [-0.99, 0.24, 42.73], [-7.03, 0.24, 42.55], [-9.97, 0.24, 41.35], [-8.85, 4.45, 41.25], [-8.86, 1.69, 41.24], [-7.01, 4.35, 41.24], [-7.01, 1.78, 41.23], [-11.16, 4.5, 41.22], [-11.16, 1.63, 41.22], [-10.05, 3.07, 41.11], [-7.0, 0.24, 39.92], [-7.04, 3.07, 39.74], [-9.97, 0.24, 39.42], [-10.02, 3.07, 39.24], [-0.98, 3.06, 38.04], [-11.84, 1.63, 37.94], [-11.85, 4.51, 37.93], [-10.01, 1.52, 37.92], [-10.0, 4.6, 37.92], [-8.16, 4.5, 37.91], [-8.16, 1.63, 37.91], [-7.05, 3.07, 37.8], [-9.99, 3.06, 36.61], [-10.04, 0.24, 36.43], [-0.98, 3.06, 36.11], [-7.03, 3.07, 35.92], [-9.96, 3.06, 34.73], [-8.85, 1.63, 34.63], [-8.86, 4.51, 34.62], [-7.01, 1.52, 34.61], [-7.01, 4.6, 34.61], [-11.15, 1.68, 34.6], [-11.15, 4.45, 34.6], [-10.04, 0.25, 34.49], [-1.0, 0.24, 33.3], [-7.04, 0.24, 33.12], [-9.96, 3.06, 32.8], [-10.02, 0.24, 32.61], [-0.98, 0.24, 31.4], [-11.84, 4.45, 31.25], [-11.84, 1.68, 31.26], [-10.0, 4.34, 31.34], [-10.0, 1.79, 31.34], [-8.15, 1.68, 31.22], [-8.15, 4.44, 31.22], [-7.04, 0.24, 31.11], [-9.97, 0.25, 30.05], [-10.04, 3.06, 29.83], [-1.03, 0.26, 29.39], [-6.95, 0.24, 29.19], [-9.93, 0.26, 28.31], [-8.86, 4.47, 27.99], [-8.87, 1.67, 27.91], [-7.0, 4.31, 27.87], [-7.0, 1.78, 27.85], [-11.1, 4.56, 27.98], [-11.09, 1.6, 27.9], [-10.04, 3.08, 28.02], [-0.84, 3.07, 26.72], [-7.21, 3.06, 26.43]], "relaxed_positions_A": [[-5.98, 2.41, 7.16], [-7.98, 1.3, 6.51], [-7.98, 0.01, 8.6], [-5.98, 4.24, 8.68], [-5.99, 2.81, 10.67], [-7.98, 1.4, 10.64], [-7.98, 0.0, 12.64], [-5.99, 4.23, 12.64], [-5.99, 2.82, 14.63], [-7.98, 1.41, 14.63], [-7.98, 0.0, 16.63], [-5.99, 4.23, 16.63], [-5.99, 2.82, 18.63], [-7.98, 1.41, 18.63], [-8.04, 0.04, 20.72], [-6.04, 4.25, 20.55], [-6.07, 2.76, 22.46], [-8.01, 1.37, 22.82], [-7.73, 5.54, 25.07], [-5.88, 4.18, 24.32], [-1.99, 2.41, 7.16], [-3.99, 1.3, 6.51], [-3.99, 0.01, 8.6], [-1.99, 4.24, 8.68], [-1.99, 2.81, 10.67], [-3.99, 1.4, 10.64], [-3.99, 0.0, 12.64], [-2.0, 4.23, 12.64], [-2.0, 2.82, 14.63], [-3.99, 1.41, 14.63], [-3.99, 0.0, 16.63], [-2.0, 4.23, 16.63], [-2.0, 2.82, 18.63], [-3.99, 1.41, 18.63], [-3.99, 5.58, 20.53], [-1.95, 4.25, 20.54], [-1.94, 2.77, 22.45], [-4.0, 1.48, 22.39], [-3.96, 5.33, 23.82], [-2.14, 4.07, 24.39], [-9.97, 2.41, 7.16], [-11.97, 1.3, 6.51], [-11.97, 0.01, 8.6], [-9.98, 4.24, 8.68], [-9.98, 2.81, 10.67], [-11.97, 1.4, 10.64], [0.0, 0.0, 12.64], [-9.98, 4.23, 12.64], [-9.98, 2.82, 14.63], [-11.97, 1.41, 14.63], [-11.97, 0.0, 16.63], [-9.98, 4.23, 16.63], [-9.98, 2.82, 18.63], [0.0, 1.41, 18.63], [-11.92, 0.03, 20.7], [-9.98, 4.19, 20.71], [-9.98, 2.87, 22.85], [-11.96, 1.37, 22.78], [-0.24, 5.49, 24.9], [-9.99, 4.21, 24.95], [-0.97, 3.07, 49.49], [-1.07, 0.25, 49.25], [-4.01, 0.26, 47.78], [-2.94, 4.45, 48.06], [-2.94, 1.7, 48.07], [-1.05, 4.38, 48.09], [-1.05, 1.76, 48.08], [-5.15, 4.5, 48.01], [-5.15, 1.66, 48.0], [-4.08, 3.08, 47.61], [-1.04, 0.26, 46.7], [-1.08, 3.07, 46.59], [-3.98, 0.25, 46.02], [-4.04, 3.08, 45.85], [-6.98, 3.08, 44.78], [-5.87, 1.63, 44.66], [-5.87, 4.52, 44.65], [-4.02, 1.54, 44.52], [-4.02, 4.62, 44.52], [-2.17, 4.51, 44.62], [-2.17, 1.64, 44.62], [-1.07, 3.08, 44.46], [-4.0, 3.08, 43.24], [-4.05, 0.26, 43.05], [-6.97, 3.07, 42.74], [-1.04, 3.08, 42.55], [-3.97, 3.08, 41.36], [-2.86, 1.64, 41.25], [-2.87, 4.52, 41.25], [-1.02, 1.54, 41.24], [-1.02, 4.61, 41.24], [-5.17, 1.7, 41.23], [-5.17, 4.46, 41.23], [-4.06, 0.26, 41.12], [-1.01, 3.08, 39.93], [-1.05, 0.26, 39.74], [-3.98, 3.07, 39.43], [-4.03, 0.26, 39.24], [-6.96, 0.26, 38.05], [-5.85, 4.46, 37.94], [-5.86, 1.7, 37.94], [-4.01, 4.36, 37.93], [-4.01, 1.79, 37.93], [-2.17, 1.7, 37.92], [-2.17, 4.46, 37.92], [-1.06, 0.26, 37.81], [-4.0, 0.25, 36.62], [-4.04, 3.08, 36.43], [-6.97, 0.25, 36.12], [-1.03, 0.26, 35.93], [-3.97, 0.26, 34.74], [-2.86, 4.46, 34.63], [-2.86, 1.7, 34.63], [-1.02, 4.36, 34.62], [-1.02, 1.79, 34.62], [-5.16, 4.52, 34.61], [-5.16, 1.64, 34.61], [-4.05, 3.08, 34.5], [-6.99, 3.08, 33.31], [-1.05, 3.08, 33.12], [-3.97, 0.25, 32.8], [-4.02, 3.08, 32.62], [-6.97, 3.07, 31.4], [-5.85, 1.65, 31.28], [-5.85, 4.5, 31.27], [-4.01, 1.53, 31.31], [-4.01, 4.62, 31.31], [-2.17, 4.5, 31.25], [-2.17, 1.66, 31.26], [-1.04, 3.08, 31.14], [-4.01, 3.07, 29.94], [-4.04, 0.26, 29.79], [-6.94, 3.05, 29.39], [-1.05, 3.07, 29.24], [-3.98, 3.08, 28.14], [-2.88, 1.65, 27.75], [-2.88, 4.51, 27.79], [-0.99, 1.55, 27.87], [-0.99, 4.6, 27.9], [-5.12, 1.68, 27.66], [-5.13, 4.48, 27.71], [-4.04, 0.26, 28.0], [-7.2, 0.25, 26.52], [-0.75, 0.27, 26.35], [-6.96, 0.25, 49.49], [-7.06, 3.08, 49.25], [-9.99, 3.08, 47.78], [-8.93, 1.63, 48.06], [-8.93, 4.53, 48.07], [-7.04, 1.56, 48.09], [-7.04, 4.58, 48.08], [-11.14, 1.68, 48.01], [-11.14, 4.48, 48.0], [-10.06, 0.26, 47.61], [-7.03, 3.08, 46.7], [-7.07, 0.25, 46.59], [-9.97, 3.08, 46.02], [-10.03, 0.26, 45.85], [-0.99, 0.25, 44.78], [-11.86, 4.45, 44.66], [-11.86, 1.7, 44.65], [-10.01, 4.36, 44.52], [-10.01, 1.8, 44.52], [-8.16, 1.69, 44.62], [-8.16, 4.47, 44.62], [-7.06, 0.26, 44.46], [-9.99, 0.25, 43.24], [-10.04, 3.08, 43.05], [-0.99, 0.25, 42.74], [-7.03, 0.26, 42.55], [-9.96, 0.26, 41.36], [-8.85, 4.46, 41.25], [-8.86, 1.7, 41.25], [-7.01, 4.36, 41.24], [-7.01, 1.79, 41.24], [-11.16, 4.52, 41.23], [-11.15, 1.64, 41.23], [-10.05, 3.08, 41.12], [-6.99, 0.25, 39.93], [-7.04, 3.08, 39.74], [-9.96, 0.25, 39.43], [-10.02, 3.08, 39.24], [-0.98, 3.08, 38.05], [-11.84, 1.64, 37.94], [-11.85, 4.52, 37.94], [-10.0, 1.54, 37.93], [-10.0, 4.61, 37.93], [-8.16, 4.52, 37.92], [-8.16, 1.64, 37.92], [-7.05, 3.08, 37.81], [-9.98, 3.08, 36.62], [-10.03, 0.26, 36.43], [-0.98, 3.07, 36.12], [-7.02, 3.08, 35.93], [-9.96, 3.08, 34.74], [-8.84, 1.64, 34.63], [-8.85, 4.52, 34.63], [-7.0, 1.54, 34.62], [-7.0, 4.61, 34.62], [-11.15, 1.7, 34.61], [-11.15, 4.46, 34.61], [-10.04, 0.26, 34.5], [-1.0, 0.25, 33.31], [-7.03, 0.26, 33.12], [-9.96, 3.07, 32.8], [-10.01, 0.26, 32.62], [-0.99, 0.26, 31.37], [-11.84, 4.48, 31.27], [-11.84, 1.68, 31.28], [-9.99, 4.36, 31.34], [-9.99, 1.8, 31.34], [-8.15, 1.68, 31.25], [-8.15, 4.47, 31.24], [-7.02, 0.25, 31.09], [-9.97, 0.26, 30.06], [-10.02, 3.08, 29.83], [-1.03, 0.27, 29.4], [-6.95, 0.25, 29.21], [-9.94, 0.28, 28.3], [-8.85, 4.51, 28.0], [-8.87, 1.68, 27.92], [-7.01, 4.31, 27.87], [-7.0, 1.8, 27.85], [-11.11, 4.56, 28.01], [-11.1, 1.63, 27.95], [-10.02, 3.1, 27.98], [-0.85, 3.07, 26.7], [-7.23, 3.06, 26.4]], "largest_force_eV_per_A": 0.059}, "notes_on_the_results": {"warnings": ["The slab of AlWO₄ carries a field, by which its levels are put 0.13 eV higher at the interface than in its middle. The values are less sure for that.", "In the slab of AlWO₄, the elements' potentials have shifted from the bulk's by amounts that differ by 0.40 eV, and their mean places its edges.", "Alone, the slab of AlWO₄ has states deep in its gap, as a face that isn't fully reconstructed does. Its bare levels, the dipole and the work may therefore be far from a real surface's, and so may the line-up where the crystals hardly bond.", "In r²SCAN's narrower gaps the two crystals' bands overlap, so charge that passes between them may make the offsets too small."]}, "run_times": ["structure search with the learned potential PET-MAD and D3 (228 atoms): 628 s on 16 vCPUs (AMD EPYC).", "r²SCAN+rVV10 potentials and edges of a bulk crystal in our DFT code, 2 runs (2 to 12 atoms): 4 to 7 s each on 16 vCPUs (AMD EPYC, Intel Xeon).", "HSE06 band edges of a bulk crystal in our DFT code, 2 runs (2 to 12 atoms): 6 to 13 s each on 16 vCPUs (AMD EPYC, Intel Xeon).", "r²SCAN+rVV10 relaxation of a slab in our DFT code, 3 runs (60 to 228 atoms): 117 to 2,164 s each on 16 vCPUs (Intel Xeon).", "r²SCAN+rVV10 single point of a slab in our DFT code, 3 runs (60 to 228 atoms): 90 to 481 s each on 16 vCPUs (Intel Xeon)."]}